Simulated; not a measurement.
{"property": "binding of a point defect to a dislocation", "host": "W", "host_structure": "bcc", "dislocation": "1/2⟨111⟩ 71° mixed dislocation", "burgers_vector": "1/2⟨111⟩, 2.73 Å long", "line": "⟨111⟩", "glide_plane": "{110}", "defect": "interstitial Cl", "series": ["Interstitials at the 1/2⟨111⟩ 71° mixed dislocation in W, by defect", "Interstitial Cl at the dislocations of W, by dislocation", "Interstitial Cl at the 1/2⟨111⟩ 71° mixed dislocation in bcc elements, by host"], "definition": "The defect's energy in the perfect crystal less that at its best place found at the core, each over the same cell without it, so that a positive value means attraction. The defect is defined by the atoms added and removed, and may take any shape.", "cell": "A periodic cell of 609 atoms, 8.2 Å long along the line, has two straight dislocations of opposite sign. Each lies 22 Å from the nearest other, and the cell was strained to cancel its mean normal stresses across the line, which leaves shear stresses of up to 0.9 GPa. One dislocation takes the defect.", "method": "Plane-wave PAW DFT in our DFT code, at 0 K, with no vibrations or spin–orbit coupling. Every run has a cutoff of 330 eV (the middle of its fade, and below the program's default for many elements), with our DFT code's larger frozen core for W, and Gaussian smearing of 0.25 eV. PBEsol relaxed the structures, at its own lattice. The values in r²SCAN and RPBE are single points on those, scaled to each one's own volume. Each supercell's energy follows our DFT code's search for lower electronic states, magnetic ones included. The reference is a perfect supercell of 216 atoms with the same length along the line. Forces are under 0.02 eV/Å, with the atoms over 11 Å across the line from the defect held, on a 1×1×2 k-mesh that is shifted by a quarter step. Half-shifted meshes of 2×2×8 and 3×3×8 in the two cells, run from the same moments with no new search, change PBEsol's binding by -0.11 eV, which is added to each method's value. They also decide between places within 0.08 eV.", "search": "At the core the learned potential PET-MAD made 88 relaxations, from unlike hollows and other places and from random leaps. DFT relaxed 1 structures: the lowest of those. The perfect crystal was searched likewise, with 1 in DFT.", "known_errors": "This kind of calculation narrowly missed its check against measurements. r²SCAN gave 9 of 13 bindings within a factor of 1.5 (median error 18%), while H in Al, N in Fe, O in Ta and Ag in Al were 36 to 70% too weak. Differences between like cases had 13 of 16 signs right, but a median error of 53%, where 50% was allowed. That covers only the hosts Al, Fe, Ni, Cu, Ag, Ta and W. In a test with embedded-atom potentials, this cell bound a vacancy 9% more strongly in W and 9% more strongly in Fe than a cell over twice as wide. In 5 DFT repeats, a line at least half as long again changed the binding by 0.015 eV (3%) on average. In 11 random cases, a search twice as wide and from another seed changed none by over 0.03 eV (3%). On nine bindings in Al, Cu, Mo and W, eight of them in smaller cells, r²SCAN in VASP differed by 0.012 eV (2%) on average, and by at most 0.035 eV (9%). On 27 in Al, Nb and Ta it differed by 0.029 eV (4%) on average, and most for Fe, whose moments differed too: by 0.12 eV (14%) in Ta, and by 0.23 eV in Nb, where our DFT code found no binding. In 58 tests of r²SCAN, PBEsol and RPBE on small cells, these settings gave forces within 0.5% of those at 600 eV with the default cores.", "binding_energy_eV": {"PBEsol": 6.14, "r²SCAN": 6.36, "RPBE": 5.87}, "agreement": "All find attraction. They span 0.49 eV, or 8% of their mean size.", "structures_in_PBEsol": {"about": "Of the main states. Atoms are given in Å from the guest, with z along the line, and at the core y normal to {110}. The crystal's nearest neighbours are 2.73 Å apart. An interstitial's clean site is the six nearest atoms of the clean cell. A Löwdin charge depends on its basis, and suits only a comparison of the two places.", "clean_core": {"atoms_unlike_the_crystal's_by_common_neighbour_analysis_in_2.73_ang_of_line": {"other": 4}}, "at_the_core": {"ang_from_the_core's_middle": 1.6, "side": "away from the extra half-plane (stretched)", "clean_site's_Voronoi_volume_percent_over_the_crystal's": 7.0, "nearest_atoms": "6 W at 2.28–2.71 Å", "host_atoms_that_moved_over_0.3_bonds": 0, "Lowdin_charge_e": 0.37, "moment_added_to_the_cell_muB": 0.0, "atoms": ["Cl 0.00 0.00 0.00", "W 2.26 0.22 -0.21", "W -1.89 0.23 1.33", "W -1.71 0.22 -1.58", "W -1.03 -2.18 0.08", "W 0.24 2.41 0.57", "W 1.37 -2.14 0.93", "W 1.38 -2.14 -1.81", "W 0.20 2.36 -2.23", "W 2.00 0.26 2.57", "W 1.93 0.27 -2.96", "W -0.97 -2.12 -2.67", "W -1.00 -2.12 2.81", "W -2.69 2.50 -0.52", "W -3.41 -1.97 -0.75", "W 0.21 2.32 3.27"]}, "in_the_perfect_crystal": {"nearest_atoms": "4 W at 2.13–2.19 Å", "host_atoms_that_moved_over_0.3_bonds": 0, "Lowdin_charge_e": 0.62, "moment_added_to_the_cell_muB": 0.0, "atoms": ["Cl 0.00 0.00 0.00", "W -1.64 1.27 -0.49", "W 1.63 1.19 0.73", "W 0.01 -1.58 -1.46", "W 0.08 -1.50 1.60", "W 1.31 0.96 -2.16", "W -1.26 0.97 2.36", "W -2.57 -1.29 0.52", "W 2.63 -1.30 -0.34", "W 0.04 3.24 -1.27", "W -1.28 0.96 -3.15", "W 0.01 3.23 1.47", "W -2.59 -1.27 -2.21", "W 1.34 0.96 3.35", "W 2.65 -1.28 2.40", "W -1.29 -3.58 -0.35", "W 1.34 -3.57 0.54"]}}, "run_times": ["PBEsol relaxation of the host alone in the dipole's cell, with a search for lower electronic states, in our DFT code (609 atoms): 134 s on one H200.", "a search of a defect's sites and shapes, with the learned potential PET-MAD, 2 runs (216 to 609 atoms): 247 to 360 s each on 16 vCPUs (AMD EPYC, Intel Xeon).", "PBEsol relaxation of the defect in the dipole's cell, with a search for lower electronic states, in our DFT code (610 atoms): 126 s on one H100.", "PBEsol single point of the host alone in the dipole's cell, on a finer mesh, in our DFT code (609 atoms): 82 s on one H100.", "PBEsol single point of the defect in the dipole's cell, on a finer mesh, in our DFT code (610 atoms): 85 s on one H100.", "r²SCAN single point of the defect in the dipole's cell, with a search for lower electronic states, in our DFT code (610 atoms): 184 s on one H100.", "r²SCAN single point of the host alone in the dipole's cell, with a search for lower electronic states, in our DFT code (609 atoms): 190 s on one H200.", "RPBE single point of the defect in the dipole's cell, with a search for lower electronic states, in our DFT code (610 atoms): 103 s on one H100.", "RPBE single point of the host alone in the dipole's cell, with a search for lower electronic states, in our DFT code (609 atoms): 99 s on one H100.", "PBEsol relaxation of the host alone in the perfect supercell, with a search for lower electronic states, in our DFT code (216 atoms): 1,036 s on 8 vCPUs (AMD EPYC).", "PBEsol relaxation of the defect in the perfect supercell, with a search for lower electronic states, in our DFT code (217 atoms): 22 s on one H100.", "PBEsol single point of the host alone in the perfect supercell, on a finer mesh, in our DFT code (216 atoms): 25 s on one H200.", "PBEsol single point of the defect in the perfect supercell, on a finer mesh, in our DFT code (217 atoms): 26 s on one H100.", "r²SCAN single point of the defect in the perfect supercell, with a search for lower electronic states, in our DFT code (217 atoms): 50 s on one H100.", "r²SCAN single point of the host alone in the perfect supercell, with a search for lower electronic states, in our DFT code (216 atoms): 1,299 s on 8 vCPUs (AMD EPYC).", "RPBE single point of the defect in the perfect supercell, with a search for lower electronic states, in our DFT code (217 atoms): 20 s on one H100.", "RPBE single point of the host alone in the perfect supercell, with a search for lower electronic states, in our DFT code (216 atoms): 767 s on 8 vCPUs (AMD EPYC)."]}